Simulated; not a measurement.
{"formula": "PdZr6Cl15", "space_group": "Im-3m", "property": "orbital make-up of the electronic states", "method": {"name": "r²SCAN+rVV10, with Löwdin's projections of the states", "program": "our DFT code", "known_error": "In our tests on 61 crystals, our DFT code and VASP agreed within 0.05 eV on a centre and 1 point on a share nine times in ten, but another choice of orbitals often changes a share by 10 to 60% of itself, and typically moves a centre by 0.1 eV, or by 0.3 for an early metal's d and 0.7 for a metal's p."}, "notes": ["Our DFT code projects the states on free atoms' orbitals, made orthogonal by Löwdin's method, and our own script averages over energy, so counts and shares are approximate.", "A shell's centre is the mean energy of the middle 80% of its filled states, over all its element's atoms, and its marks are the means around their 10% and 90% points. Its count includes its share of the bonds, so a formally empty shell has one too.", "Energies are from the Fermi level, and states are counted down to −12 eV, or −17 for Zr 4d and Cl 3p. A shell may have gaps between its marks, so its centre is a mean and needn't be a level. Weight in a distant band can pull a mark far out, and the centre too.", "Densities of states are of both spins, and are converged to about 5%, except beside narrow peaks and in dips. Those at the Fermi level are averaged over about 0.1 eV, so beside a steep edge they take in its tail.", "The rest of the states lies in shells that aren't named, such as most elements' outer s, or in no orbital, as between the atoms. Most metals' empty p shells aren't projected on, so their neighbours' counts and shares take in part of that weight."], "values": {"filled_shells": {"Pd 4d": {"electrons_per_atom": 8.9, "centre_eV": -5.46, "lower_mark_eV": -6.6, "upper_mark_eV": -4.7}, "Zr 4d": {"electrons_per_atom": 2.5, "centre_eV": -4.37, "lower_mark_eV": -6.8, "upper_mark_eV": -1.0}, "Cl 3p": {"electrons_per_atom": 5.4, "centre_eV": -5.61, "lower_mark_eV": -6.9, "upper_mark_eV": -4.5}}, "states_at_the_fermi_level_per_eV_per_atom": 0.46, "mean_states_per_eV_per_atom_in_ranges_from_the_fermi_level": {"−1.5 to 0 eV": 0.17, "−0.3 to 0 eV": 0.16, "0 to 0.3 eV": 0.74, "0 to 1.5 eV": 0.83}, "shares_at_the_fermi_level_percent": {"Zr 4d": 80, "Pd 4d": 10, "Cl 3p": 7, "the rest": 4}, "states_at_the_fermi_level_per_eV_per_atom_of_its_element": {"Pd 4d": 0.98, "Zr 4d": 1.35, "Cl 3p": 0.048}}, "structure": {"cell": {"a": 10.291}, "sites": [["Pd", "2a", 0, 0, 0], ["Zr", "12e", 0.2497, 0, 0], ["Cl", "6b", 0, 0.5, 0.5], ["Cl", "24h", 0, 0.2486, 0.2486]], "relaxed_in": "r²SCAN+rVV10", "starting_structure": "a guess, made by putting other elements into another crystal's structure, and relaxing or resizing it with learned potentials"}, "ground_state": {"method": "r²SCAN+rVV10", "program": "our DFT code", "energy_above_hull_meV_per_atom": 47, "magnetic_order": "none"}, "notes_on_the_results": {"notes": ["Within 1.5 eV of the Fermi level the density of states, per eV and atom and averaged over about 0.1 eV, is highest (1.77) at +0.55 eV. It stays above half of that from +0.43 to +0.93 eV. Unaveraged, it is under 0.002, as in a gap or a very light band, from about −1.08 to −0.18 eV.", "The remaining notes are on the crystal's structure and ground state.", "The ground state's Fermi level lies about 0.2 eV above a gap of about 0.9 eV, with 1 electron between them for every 22 atoms."]}, "run_times": {"this_property": ["Our DFT code, r²SCAN+rVV10 single point with density of states (22 atoms, 5×5×5 k-mesh, 9×9×9 k-mesh for the density of states): 38 s on 16 vCPUs (Intel Xeon)."]}}